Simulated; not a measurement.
{"series": "Adsorption of the compounds MMe3 on bare GaN(10-10)", "what_changes": "the central atom M", "about": "These values are gathered from the members' own records, and the series may have further members that aren't given here. A pair of members is compared in the methods that have both. The methods disagree on it if two put it in opposite orders, each by more than any stated margin, and it's otherwise too close to tell if one is within that margin. Signs are counted likewise. A percentage is null where the mean size is within the margin. Agreement between methods doesn't show that they're right.", "quantities": [{"quantity": "adsorption energy, in eV", "methods_and_checks": ["Plane-wave PAW DFT, with one adsorbate in a periodic slab's cell. A learned potential proposed the poses, r²SCAN+rVV10 relaxed the best, and the other functionals took its lowest structure, which they relaxed again on metals and left as it was elsewhere, so another form may be lower in them. Each value is for the lowest structure found in which the adsorbate stays whole, counted from the clean slab and the free adsorbate, and is negative for binding. A member that reacted in every start, or in effect in its lowest structure, is missing. Reactions weren't searched for and no barrier was calculated, so a member with no remark on a lower product may be only metastable too. Members can also differ in their cell, as each one's coverage shows, and unlike surfaces in their slab's thickness and in how fully they're ended."], "members": [{"member": "AlMe3", "note": "1.0 per nm²; Al bonded to the surface's N at 1.89 Å, with 1 Al–C bond much stretched; counted from the monomer, though its vapour can be largely dimers; the search also met a lower product of a reaction, at -3.42 eV in r²SCAN+rVV10; its class is unchecked against measurements; its own record has a doubt", "rev-vdW-DF2": -2.15, "RPBE-D3": -2.1, "HSE06-D3": -2.6, "ωB97M-V": -2.5}, {"member": "GaMe3", "note": "1.0 per nm²; Ga bonded to the surface's N at 2.09 Å; the search also met a lower product of a reaction, at -2.71 eV in r²SCAN+rVV10; its class is unchecked against measurements", "r²SCAN+rVV10": -1.68, "rev-vdW-DF2": -1.36, "RPBE-D3": -1.31, "HSE06-D3": -1.79, "ωB97M-V": -1.75}, {"member": "InMe3", "note": "1.0 per nm²; In bonded to the surface's N at 2.32 Å; the search also met a lower product of a reaction, at -3.51 eV in r²SCAN+rVV10; its class is unchecked against measurements", "r²SCAN+rVV10": -1.82, "rev-vdW-DF2": -1.48, "RPBE-D3": -1.38, "HSE06-D3": -1.92, "ωB97M-V": -1.87}]}]}